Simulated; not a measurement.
{"series": "Grain boundaries in Ge (diamond): the misorientation of the (114) twin, on other planes through [1-10]", "what_changes": "the plane's inclination to (114)", "about": "These values are gathered from the members' own records, and the series may have further members that aren't given here. A pair of members is compared in the methods that have both. The methods disagree on it if two put it in opposite orders, each by more than any stated margin, and it's otherwise too close to tell if one is within that margin. Signs are counted likewise. A percentage is null where the mean size is within the margin. Agreement between methods doesn't show that they're right.", "quantities": [{"quantity": "the boundary's energy, in J/m²", "methods_and_checks": ["DFT at 0 K in the DFT code, on the lowest form that a search with potentials found, but for any that was set aside. r²SCAN relaxed it, and HSE06 and PBEsol are single points, scaled to their own bulk volumes. The parted faces keep the boundary's repeat, with no larger reconstruction, and may keep part of the boundary. A larger repeat or a further search may find a weaker cut. Our energies of semiconductors' boundaries have no lab check, as we found no usable measurement in Si or Ge."], "members": [{"member": "0.0°, Σ9 (114)[1-10] symmetric tilt boundary", "note": "Few or none of the search's random starts led straight to this form, so a lower one may well exist. The grains are distorted even in their middles (an atom's neighbours lie up to 0.34 Å from their places), so the two boundaries interact. 77% of the cell's atoms fit neither grain, so this is a wide layer, perhaps of another phase, whose energy needn't be a sharp boundary's and may depend on the cell.", "r²SCAN": 0.36, "HSE06": 0.336, "PBEsol": 0.296}, {"member": "35.3°, Σ9 (111)/(-1-15)[1-10] asymmetric tilt boundary", "r²SCAN": 0.597, "HSE06": 0.614, "PBEsol": 0.474}, {"member": "64.8°, Σ9 (771)/(-5-57)[1-10] asymmetric tilt boundary", "note": "Few or none of the search's random starts led straight to this form, so a lower one may well exist.", "r²SCAN": 0.439, "HSE06": 0.433, "PBEsol": 0.355}, {"member": "90.0°, Σ9 (221)[1-10] symmetric tilt boundary", "r²SCAN": 0.194, "HSE06": 0.184, "PBEsol": 0.158}], "agreement": {"margin": 0.02, "all methods": {"on_each_member's_sign": {"agree": 4, "disagree": 0}, "on_each_pair's_order": {"agree": 6, "disagree": 0}}, "HSE06 against r²SCAN": {"on_each_member's_sign": {"agree": 4, "disagree": 0}, "on_each_pair's_order": {"agree": 6, "disagree": 0}, "mean_difference": -0.00575, "mean_absolute_difference_as_percent_of_the_mean_size": 3.6, "mean_absolute_difference_in_changes_between_members_as_percent_of_their_mean_size": 9.9}, "PBEsol against r²SCAN": {"on_each_member's_sign": {"agree": 4, "disagree": 0}, "on_each_pair's_order": {"agree": 6, "disagree": 0}, "mean_difference": -0.0768, "mean_absolute_difference_as_percent_of_the_mean_size": 19.3, "mean_absolute_difference_in_changes_between_members_as_percent_of_their_mean_size": 21.8}}}, {"quantity": "the work of separation, in J/m²", "methods_and_checks": ["DFT at 0 K in the DFT code, on the lowest form that a search with potentials found, but for any that was set aside. r²SCAN relaxed it, and HSE06 and PBEsol are single points, scaled to their own bulk volumes. The parted faces keep the boundary's repeat, with no larger reconstruction, and may keep part of the boundary. A larger repeat or a further search may find a weaker cut. Our energies of semiconductors' boundaries have no lab check, as we found no usable measurement in Si or Ge."], "members": [{"member": "0.0°, Σ9 (114)[1-10] symmetric tilt boundary", "note": "Few or none of the search's random starts led straight to this form, so a lower one may well exist. The grains are distorted even in their middles (an atom's neighbours lie up to 0.34 Å from their places), so the two boundaries interact. 77% of the cell's atoms fit neither grain, so this is a wide layer, perhaps of another phase, whose energy needn't be a sharp boundary's and may depend on the cell.", "r²SCAN": 2.03, "HSE06": 1.99, "PBEsol": 1.85}, {"member": "35.3°, Σ9 (111)/(-1-15)[1-10] asymmetric tilt boundary", "r²SCAN": 1.7, "HSE06": 1.63, "PBEsol": 1.6}, {"member": "64.8°, Σ9 (771)/(-5-57)[1-10] asymmetric tilt boundary", "note": "Few or none of the search's random starts led straight to this form, so a lower one may well exist.", "r²SCAN": 2.0, "HSE06": 1.94, "PBEsol": 1.83}, {"member": "90.0°, Σ9 (221)[1-10] symmetric tilt boundary", "r²SCAN": 2.35, "HSE06": 2.38, "PBEsol": 2.18}], "agreement": {"margin": 0.04, "all methods": {"on_each_member's_sign": {"agree": 4, "disagree": 0}, "on_each_pair's_order": {"agree": 5, "disagree": 0, "too_close_to_tell": 1}}, "HSE06 against r²SCAN": {"on_each_member's_sign": {"agree": 4, "disagree": 0}, "on_each_pair's_order": {"agree": 5, "disagree": 0, "too_close_to_tell": 1}, "mean_difference": -0.035, "mean_absolute_difference_as_percent_of_the_mean_size": 2.5, "mean_absolute_difference_in_changes_between_members_as_percent_of_their_mean_size": 16.2}, "PBEsol against r²SCAN": {"on_each_member's_sign": {"agree": 4, "disagree": 0}, "on_each_pair's_order": {"agree": 5, "disagree": 0, "too_close_to_tell": 1}, "mean_difference": -0.155, "mean_absolute_difference_as_percent_of_the_mean_size": 7.7, "mean_absolute_difference_in_changes_between_members_as_percent_of_their_mean_size": 12.1}}}, {"quantity": "the excess volume, in Å³/Å²", "methods_and_checks": ["DFT at 0 K in the DFT code, on the lowest form that a search with potentials found, but for any that was set aside. r²SCAN relaxed it, and HSE06 and PBEsol are single points, scaled to their own bulk volumes. The parted faces keep the boundary's repeat, with no larger reconstruction, and may keep part of the boundary. A larger repeat or a further search may find a weaker cut. Our energies of semiconductors' boundaries have no lab check, as we found no usable measurement in Si or Ge."], "members": [{"member": "0.0°, Σ9 (114)[1-10] symmetric tilt boundary", "note": "Few or none of the search's random starts led straight to this form, so a lower one may well exist. The grains are distorted even in their middles (an atom's neighbours lie up to 0.34 Å from their places), so the two boundaries interact. 77% of the cell's atoms fit neither grain, so this is a wide layer, perhaps of another phase, whose energy needn't be a sharp boundary's and may depend on the cell.", "r²SCAN": 0.37}, {"member": "35.3°, Σ9 (111)/(-1-15)[1-10] asymmetric tilt boundary", "r²SCAN": 0.16}, {"member": "64.8°, Σ9 (771)/(-5-57)[1-10] asymmetric tilt boundary", "note": "Few or none of the search's random starts led straight to this form, so a lower one may well exist.", "r²SCAN": 0.1}, {"member": "90.0°, Σ9 (221)[1-10] symmetric tilt boundary", "r²SCAN": 0.08}]}]}